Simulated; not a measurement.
{"property": "energy of slip along a plane", "host": "InP", "host_structure": "zinc-blende", "slip": "slip by 1/6[1 1 -2] on (1 1 1), in the glide set", "condition": "2×10²⁰ free holes per cm³", "series": ["The slip by 1/6[1 1 -2] on (1 1 1), in the glide set in zinc-blende InP, by free carriers"], "definition": "It's the generalised stacking-fault energy: the excess over the perfect crystal, for each unit of area, as the crystal above a plane slips on that below. Its highest value is the unstable fault energy, and isn't a dislocation's Peierls barrier. On the straight path the atoms and the cell relax only along the normal. No atom relaxes along the vector, and the plane keeps its smallest cell, so a lower route may exist. The carriers have a uniform background of opposite charge in place of dopants, in the neutral crystal's lattice. The smearing weakens their binding, and a deep level can draw only on the carriers of this short cell.", "method": "r²SCAN, with plane waves and PAW, in a leaning periodic cell of 12 atoms with no vacuum, and one slip plane in its 20 Å. The learned potential PET-MAD mapped 99 shifts, up to 0.8 Å to either side of the straight path, in the unstrained neutral crystal. It found no route over 4% lower, and r²SCAN's top fell by under 2% when it was shaken and freed sideways. The plane waves faded out smoothly about a cutoff of 360 eV, with Gaussian smearing of 0.1 eV, and energies are taken to zero width. It was relaxed on 9×9×1 k-points, and its energy is on 20×20×2. The DFT code's search for lower electronic states ran on each final structure, and included magnetic ones. HSE06, PBEsol and LDA repeated the highest points and the end as single points on r²SCAN's structures, at 300, 300 and 300 eV. The structures were scaled by 0.995 for PBEsol and 0.987 for LDA, which brings the pure host to that functional's own volume. HSE06 took the coarser mesh, and its energies add r²SCAN's change from that to the finer one. There is no spin–orbit coupling, and no vibration or temperature. Neighbours are listed out to 3.12 Å, or to 1.22 times the nearest one's distance if that is more.", "known_errors": "The energy of slip hasn't been checked against measurements. Cells half as long again moved six curves' tops by 0.3% on average. A search on a wider grid, with about four times the points, found no lower unbroken path for any of 20 curves drawn at random. The effect of strain or of carriers hasn't been checked against measurements.", "geometry_r2SCAN": {"vector_in_the_printed_cells_ang": [2.088, 1.206, 0.0], "its_length_ang": 2.412, "gap_between_the_atomic_planes_ang": 0.853}, "straight_path": {"highest_energy_mJ_per_m2": {"r2SCAN": 1053, "HSE06": 1055, "PBEsol": 1054, "LDA": 1115}, "agreement": "The methods agree on the sign. They span 62, or 6% of their mean size.", "its_share_of_the_vector": 0.5, "steepest_slope_r2SCAN_GPa": 14.03, "curve_r2SCAN": {"share_of_the_vector": [0.1, 0.2, 0.3, 0.4, 0.5, 0.6, 0.7, 0.8, 0.9, 1.0], "energy_mJ_per_m2": [176, 504, 800, 988, 1053, 993, 808, 516, 192, 19.2], "restoring_stress_GPa": [12.32, 13.8, 10.3, 5.25, 0.09, -5.07, -10.14, -13.64, -12.14, 0.0], "expansion_along_the_normal_ang": [0.05, 0.14, 0.21, 0.26, 0.28, 0.26, 0.22, 0.14, 0.06, 0.02], "shortest_distance_across_the_plane_ang": ["P–In 2.48", "P–In 2.44", "P–In 2.42", "P–In 2.41", "P–In 2.41", "P–In 2.41", "P–In 2.42", "P–In 2.44", "P–In 2.48", "P–In 2.56"]}, "at_the_highest_point_r2SCAN": {"on_the_coarser_mesh_mJ_per_m2": 1052, "nearest_inequivalent_atoms": [{"element": "P", "height_ang": -3.98, "neighbours_ang": "4 In at 2.556", "bader_charge_e": -0.96}, {"element": "In", "height_ang": -3.13, "neighbours_ang": "1 P at 2.531, 3 P at 2.557", "bader_charge_e": 1.0}, {"element": "P", "height_ang": -0.6, "neighbours_ang": "2 In at 2.411, 1 In at 2.531", "bader_charge_e": -0.96}, {"element": "In", "height_ang": 0.6, "neighbours_ang": "2 P at 2.411, 1 P at 2.526", "bader_charge_e": 0.94}, {"element": "P", "height_ang": 3.13, "neighbours_ang": "1 In at 2.526, 3 In at 2.561", "bader_charge_e": -0.97}, {"element": "In", "height_ang": 3.99, "neighbours_ang": "1 P at 2.545, 3 P at 2.561", "bader_charge_e": 0.98}], "cell_ang": [[4.177, 0.0, 0.0], [2.088, 3.617, 0.0], [1.044, 0.603, 20.744]], "atoms_ang": ["In 2.088 1.206 0.333", "P 2.088 1.206 2.883", "In 4.177 2.411 3.738", "P 4.177 2.411 6.291", "In 6.265 3.617 7.142", "P 6.265 3.617 9.673", "In 3.133 1.809 10.877", "P 3.133 1.809 13.403", "In 5.221 3.014 14.266", "P 5.221 3.014 16.810", "In 1.044 0.603 17.671", "P 1.044 0.603 20.219"]}}, "energy_at_the_straight_path's_end_mJ_per_m2": {"r2SCAN": 19.2, "HSE06": 16.4, "PBEsol": 19.0, "LDA": 22.1}, "perfect_crystal_r2SCAN": {"space_group": "F-43m (216)", "unstrained_cell_to_which_the_indices_refer": {"a_ang": 5.907, "b_ang": 5.907, "c_ang": 5.907, "alpha": 90.0, "beta": 90.0, "gamma": 90.0}, "bulk_modulus_at_fixed_shape_and_sites_GPa": 68, "unstrained_gap_eV": 1.03, "atoms": [{"element": "In", "neighbours_ang": "4 P at 2.558", "bader_charge_e": 0.98}, {"element": "P", "neighbours_ang": "4 In at 2.558", "bader_charge_e": -0.97}]}, "run_times": ["r²SCAN relaxation of the perfect crystal, in the DFT code (2 atoms): 7 s on 8 vCPUs (AMD EPYC).", "a search of paths of slip on the learned potential PET-MAD (8 atoms): 17 s on 16 vCPUs (AMD EPYC).", "r²SCAN single points of the perfect crystal, in the DFT code (12 atoms): 40 s on 8 vCPUs (AMD EPYC).", "r²SCAN relaxations and single points along a slip, in the DFT code, 2 runs (12 atoms): 104 to 1,243 s each on 16 vCPUs (AMD EPYC, Intel Xeon).", "HSE06 single points on r²SCAN's structures, in the DFT code (12 atoms): 136 s on 16 vCPUs (Intel Xeon).", "PBEsol search for the perfect crystal's volume, in the DFT code (2 atoms): 4 s on 8 vCPUs (AMD EPYC).", "PBEsol single points on r²SCAN's structures, in the DFT code (12 atoms): 71 s on 16 vCPUs (Intel Xeon 6975P-C).", "LDA search for the perfect crystal's volume, in the DFT code (2 atoms): 4 s on 8 vCPUs (AMD EPYC).", "LDA single points on r²SCAN's structures, in the DFT code (12 atoms): 86 s on 16 vCPUs (Intel Xeon)."]}